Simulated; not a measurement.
{"material": "C2/m AlNbO₄(20-1) on Cmc2₁ Y₃GaO₆(110)", "family": "junctions of semiconductors and insulators", "design": {"substrate": "Y3GaO6", "film": "AlNbO4", "fit": 1}, "method": "One abrupt interface between two stoichiometric slabs in vacuum, at 0 K, with the film strained to the substrate. Indices are on the axes of each space group's standard setting. Each crystal was relaxed beforehand in r²SCAN+rVV10 in VASP. The learned potential PET-MAD ranked its faces and endings, and with D3 chose the arrangement, and but for magnetic metals and some other magnets set the film's thinning and inner displacements and each slab's far face, which DFT holds as they are. r²SCAN+rVV10 in our DFT code (PAW, 480 eV, dipole correction) relaxed up to 6 Å on each side of the interface, and the same atoms of each slab alone, for up to three pairs of endings. The values are those of the pair with the highest work of separation less the cost of its two cuts, which is the potential's less what the bare slabs gain in DFT. Band edges are those of the unstrained bulk crystals in HSE06, plus any spin–orbit shift from r²SCAN in VASP, lined up by the atoms' potentials in each slab's middle, and followed to the interface along any field there.", "check_against_measurements": {"summary": "The valence offsets were compared with published measurements on 103 pairs, whatever face was measured, and the conduction offsets on 40, many of them derived from measured gaps. They were 0.91 and 0.93 eV off (root mean square). Half of the valence offsets were within 0.38 eV, but 19 missed by over 1 eV, and the worst by 3.9 eV. Sorted afterwards, those with a face that is said to be made neutral by a partly filled plane, or with a warning of a field, did no better than predicting no change, and those with a gap of over 6 eV were about 1.2 eV off. The work and the dipole are unchecked. About a fifth of the library was added after this comparison: most of its magnets, ordered alloys and semimetals, every crystal of over 24 atoms, and those with Pr, Nd or a noble gas.", "properties": {"valence offset": {"bar": "missed, with a mean error in a change of 0.92 eV, against a bar of 0.35 and 1.76 for predicting no change", "least_change_taken_as_resolved": "0.95 eV"}, "conduction offset": {"bar": "missed, with a mean error in a change of 0.70 eV, against a bar of 0.35 and 1.42 for predicting no change", "least_change_taken_as_resolved": "0.95 eV"}}}, "known_limit": "Our DFT code often warns that a k-mesh, which is shifted off Γ, lacks the crystal's symmetry. For 107 bulk crystals with that warning, the HSE06 gaps were within 0.1 eV of VASP's. Its effect on the slabs is untested.", "warnings": ["Nothing tests how far the two crystals would react in time, or whether this interface could be grown. Other faces, endings or oxygen contents can give very different values."], "caution": "Some of these results are doubtful; see the notes after them.", "substrate": {"formula": "Y3GaO6", "space_group": "Cmc2_1", "lattice_lengths_A": [8.82, 11.061, 5.396], "face": "(110)", "cells_in_the_ending": 1, "outer_planes_before_relaxing": "O, YO at 0.4 Å, GaO at 1.1 Å, YO at 1.9 Å", "on_the_relaxed_bare_face": "each element's outermost atom lies at a depth of 0.0 Å for O, 0.3 Å for Y and 0.7 Å for Ga", "hse06_gap_eV": 5.43, "r2scan_rvv10_gap_without_spin_orbit_coupling_eV": 4.34, "spin_orbit_coupling_included": true, "bare_ionisation_energy_eV": 6.37, "bare_electron_affinity_eV": 0.93}, "film": {"formula": "AlNbO4", "space_group": "C2/m", "lattice_lengths_A": [12.107, 3.755, 6.469], "face": "(20-1)", "cells_in_the_ending": 1, "outer_planes_before_relaxing": "O, Nb at 0.6 Å, O₂ at 1.7 Å, AlO at 2.4 Å (the cut goes through a plane of Nb₂O, and leaves it partly filled, with Nb)", "on_the_relaxed_bare_face": "each element's outermost atom lies at a depth of 0.0 Å for O, 0.8 Å for Nb and 3.0 Å for Al", "note": "The lattice lengths are the unstrained crystal's, and the bare levels the strained film's.", "hse06_gap_eV": 5.12, "r2scan_rvv10_gap_without_spin_orbit_coupling_eV": 4.04, "spin_orbit_coupling_included": true, "bare_ionisation_energy_eV": 7.14, "bare_electron_affinity_eV": 2.02}, "fit": "3 cells of AlNbO₄(20-1) on 2 of Y₃GaO₆(110), with [1-32] along [1-12], in 76.3 Å² and 264 atoms; the film is strained by −4.2% and −4.2% in the plane and +4.5% along its normal", "values": {"valence_offset_eV": -0.39, "conduction_offset_eV": -0.7, "work_of_separation_J_per_m2": 0.8, "shortest_distance_across_A": 1.89, "interface_dipole_eV": 0.38, "alignment": "staggered (type II), with the lower conduction edge in AlNbO₄ and the higher valence edge in Y₃GaO₆"}, "standard_errors": {}, "definitions": {"valence_offset_eV": "The film's valence edge less the substrate's.", "conduction_offset_eV": "The film's conduction edge less the substrate's.", "work_of_separation_J_per_m2": "The energy to part the interface into two relaxed slabs, with the film still strained.", "shortest_distance_across_A": "The shortest distance between an atom of the substrate and one of the film.", "interface_dipole_eV": "How far joining raises the film's levels against the substrate's, from where a common vacuum level puts them."}, "search": ["the learned potential PET-MAD, with D3's dispersion, relaxed 32 placings, and has a work of separation of 0.81 J/m² for this one", "Y₃GaO₆ ends, before relaxing and in one cell of its face, in O, YO at 0.4 Å, GaO at 1.1 Å, YO at 1.9 Å", "AlNbO₄ ends, before relaxing and in one cell of its face, in O, Nb at 0.6 Å, O₂ at 1.7 Å, AlO at 2.4 Å (the cut goes through a plane of Nb₂O, and leaves it partly filled, with Nb)"], "other_endings": [], "bonding": "shortest distance across 1.89 Å (Nb–O, the film's atom first); contacts within 1.17 times their covalent radii and 0.7 Å of both atoms' shortest: Nb–O 2.6 per nm² at 1.89–1.95 Å, O–Y 6.6 per nm² at 2.38–2.65 Å", "structure": {"cell_A": [[5.396, 7.073, 0.0], [-5.396, 7.073, 0.0], [0.0, 0.0, 57.6]], "symbols": "O Y O Ga O Y O O Y O O Y O O Y O Ga O Y O O Y O Ga O Y O O Y O O Y O O Y O Ga O Y O O Y O Ga O Y O O Y O O Y O O Y O Ga O Y O O Y O Ga O Y O O Y O O Y O O Y O Ga O Y O O Y O Ga O Y O O Y O O Y O O Y O Ga O Y O O Y O Ga O Y O O Y O O Y O O Y O Ga O Y O O Nb O O O Al Al O O O O Nb Nb O O O O Al Al O O O O Nb Nb O O O O Al Al O O O O Nb Nb O O O O Al Al O O O Nb O O Nb O O O Al Al O O O O Nb Nb O O O O Al Al O O O O Nb Nb O O O O Al Al O O O O Nb Nb O O O O Al Al O O O Nb O O Nb O O O Al Al O O O O Nb Nb O O O O Al Al O O O O Nb Nb O O O O Al Al O O O O Nb Nb O O O O Al Al O O O Nb O", "substrate_atoms": 120, "positions_from_the_learned_potential_A": [[1.51, 6.77, 7.25], [2.26, 4.75, 7.53], [1.37, 2.82, 7.49], [-3.19, 8.33, 7.98], [-1.4, 8.45, 8.31], [-0.22, 13.74, 8.91], [-1.47, 11.81, 8.79], [1.18, 4.93, 9.35], [-0.04, 3.0, 9.44], [-4.13, 8.16, 9.67], [3.99, 6.8, 10.8], [2.69, 4.8, 10.97], [-1.48, 10.0, 11.18], [1.21, 3.19, 11.48], [-2.96, 8.41, 11.58], [1.4, 6.39, 12.19], [4.98, 6.58, 12.35], [-1.39, 12.17, 12.96], [-0.25, 10.22, 13.08], [-1.2, 7.91, 13.42], [-3.89, 8.59, 13.96], [2.45, 6.28, 14.29], [1.31, 4.33, 14.42], [-3.12, 9.92, 15.02], [-1.3, 10.11, 15.17], [-0.25, 8.1, 15.74], [3.92, 6.24, 15.91], [1.22, 6.53, 16.14], [0.0, 4.61, 16.43], [1.31, 2.59, 16.6], [-1.39, 8.41, 17.67], [2.7, 6.38, 17.84], [-1.48, 11.54, 18.12], [1.22, 4.76, 18.36], [-2.95, 9.97, 18.52], [-3.99, 7.96, 19.09], [-0.42, 8.15, 19.25], [4.01, 6.67, 19.85], [-0.25, 11.79, 19.98], [-1.2, 9.49, 20.31], [1.5, 3.09, 20.85], [-2.95, 7.85, 21.19], [1.31, 5.9, 21.31], [2.28, 4.43, 21.89], [-1.3, 11.66, 22.08], [-0.23, 9.67, 22.73], [-1.5, 7.85, 22.87], [-4.17, 8.09, 23.09], [-0.04, 6.19, 23.33], [1.28, 4.19, 23.44], [-1.38, 10.04, 24.69], [-2.74, 8.01, 24.86], [3.91, 5.96, 24.99], [1.18, 6.3, 25.38], [2.38, 4.39, 25.36], [1.32, 2.51, 25.94], [-0.28, 9.71, 26.16], [-1.19, 8.3, 26.82], [-0.42, 13.35, 26.88], [0.71, 11.17, 27.14], [-3.88, 6.77, 7.25], [-3.14, 4.75, 7.53], [1.37, 9.89, 7.49], [2.21, 8.33, 7.98], [3.99, 8.45, 8.31], [-0.22, 6.66, 8.91], [-1.47, 4.74, 8.79], [1.18, 12.0, 9.35], [-0.04, 10.07, 9.44], [1.27, 8.16, 9.67], [-1.4, 6.8, 10.8], [-2.71, 4.8, 10.97], [-1.48, 2.92, 11.18], [1.21, 10.26, 11.48], [2.44, 8.41, 11.58], [-4.0, 6.39, 12.19], [-0.42, 6.58, 12.35], [-1.39, 5.1, 12.96], [-0.25, 3.15, 13.08], [4.2, 7.91, 13.42], [1.5, 8.59, 13.96], [-2.95, 6.28, 14.29], [1.31, 11.4, 14.42], [2.28, 9.92, 15.02], [-1.3, 3.04, 15.17], [-0.25, 1.02, 15.74], [-1.48, 6.24, 15.91], [-4.18, 6.53, 16.14], [0.0, 11.69, 16.43], [1.31, 9.66, 16.6], [4.01, 8.41, 17.67], [-2.7, 6.38, 17.84], [-1.48, 4.47, 18.12], [1.22, 11.84, 18.36], [2.45, 9.97, 18.52], [1.4, 7.96, 19.09], [-0.42, 1.08, 19.25], [-1.39, 6.67, 19.85], [-0.25, 4.72, 19.98], [-1.2, 2.41, 20.31], [1.5, 10.16, 20.85], [2.45, 7.85, 21.19], [-4.09, 5.9, 21.31], [-3.11, 4.43, 21.87], [-1.3, 4.62, 22.06], [-0.25, 2.58, 22.63], [3.93, 7.79, 22.79], [1.21, 8.03, 23.0], [0.01, 13.27, 23.34], [1.29, 11.31, 23.44], [-1.4, 2.9, 24.52], [2.71, 7.92, 24.73], [-1.53, 6.05, 25.06], [-4.21, 6.36, 25.44], [-3.04, 4.35, 25.35], [1.38, 9.39, 25.53], [-0.47, 2.58, 26.09], [4.09, 8.18, 26.71], [-0.36, 6.37, 26.84], [-1.43, 4.01, 27.04], [-1.12, 9.4, 50.35], [0.68, 9.34, 49.54], [0.68, 7.86, 48.56], [0.67, 10.67, 48.38], [-1.12, 6.15, 47.56], [0.67, 6.51, 47.33], [-1.12, 4.49, 46.74], [0.67, 4.79, 46.51], [0.67, 7.27, 45.68], [0.67, 9.99, 45.78], [-1.13, 5.34, 44.88], [0.67, 8.73, 44.52], [0.67, 5.48, 44.26], [-1.13, 8.84, 43.89], [-1.13, 11.26, 43.03], [0.67, 6.93, 43.1], [0.67, 9.37, 42.32], [-1.13, 9.71, 42.1], [0.67, 7.66, 41.4], [-1.13, 8.0, 41.18], [-1.13, 10.44, 40.4], [0.67, 6.1, 40.48], [0.67, 8.53, 39.61], [0.67, 4.82, 39.24], [-1.13, 8.68, 38.99], [-1.13, 4.96, 38.61], [-1.13, 7.39, 37.75], [-1.13, 10.13, 37.83], [0.67, 5.49, 37.04], [-1.13, 5.84, 36.82], [-1.13, 10.85, 36.13], [0.67, 11.2, 35.91], [-1.13, 6.57, 35.12], [-1.13, 9.3, 35.2], [0.68, 4.66, 34.34], [-1.11, 8.02, 33.97], [-1.12, 4.79, 33.72], [0.69, 8.15, 33.32], [0.67, 10.57, 32.46], [-1.06, 6.17, 32.48], [-1.16, 8.64, 31.81], [0.62, 9.02, 31.5], [-1.12, 7.0, 30.85], [0.69, 7.41, 30.61], [-0.02, 10.0, 29.95], [-1.06, 5.94, 29.33], [0.88, 11.21, 29.02], [-1.78, 11.48, 27.39], [2.48, 9.4, 50.35], [-1.12, 2.26, 49.54], [4.27, 7.86, 48.56], [-1.13, 3.59, 48.38], [2.47, 6.15, 47.56], [4.27, 6.51, 47.33], [2.47, 4.49, 46.74], [-1.12, 11.86, 46.51], [4.27, 7.27, 45.68], [-1.13, 2.92, 45.78], [2.47, 5.34, 44.88], [-1.13, 1.65, 44.52], [-1.13, 12.55, 44.26], [2.47, 8.84, 43.89], [-2.92, 4.19, 43.03], [4.27, 6.93, 43.1], [-1.13, 2.29, 42.32], [2.47, 9.71, 42.1], [4.27, 7.66, 41.4], [2.47, 8.0, 41.18], [2.47, 10.44, 40.4], [4.27, 6.1, 40.48], [4.27, 8.53, 39.61], [-1.13, 11.89, 39.24], [2.47, 8.68, 38.99], [2.47, 4.96, 38.61], [2.47, 7.39, 37.75], [2.47, 10.13, 37.83], [-1.13, 12.57, 37.04], [2.47, 5.84, 36.82], [2.47, 10.85, 36.13], [-1.13, 4.13, 35.91], [2.47, 6.57, 35.12], [2.47, 9.3, 35.2], [-1.13, 11.73, 34.34], [2.47, 8.01, 33.98], [2.47, 4.77, 33.69], [4.25, 8.15, 33.34], [-1.13, 3.5, 32.49], [2.47, 6.25, 32.56], [2.47, 8.79, 31.65], [-1.07, 1.97, 31.54], [2.49, 7.06, 30.93], [4.28, 7.46, 30.65], [-0.37, 2.91, 30.03], [2.64, 5.61, 29.88], [-1.02, 4.14, 28.93], [-2.8, 3.73, 29.52], [0.68, 2.33, 50.35], [-2.92, 9.34, 49.54], [-2.92, 7.86, 48.56], [2.47, 3.59, 48.38], [0.67, 13.22, 47.56], [-2.92, 6.51, 47.33], [0.67, 11.56, 46.74], [-2.92, 4.79, 46.51], [-2.92, 7.27, 45.68], [-2.92, 9.99, 45.78], [0.67, 12.41, 44.88], [-2.92, 8.73, 44.52], [-2.92, 5.48, 44.26], [0.67, 1.76, 43.89], [0.67, 4.19, 43.03], [-2.92, 6.93, 43.1], [-2.92, 9.37, 42.32], [0.67, 2.64, 42.1], [-2.92, 7.66, 41.4], [0.67, 0.93, 41.18], [0.67, 3.37, 40.4], [-2.92, 6.1, 40.48], [-2.92, 8.53, 39.61], [-2.93, 4.82, 39.24], [0.67, 1.6, 38.99], [0.67, 12.04, 38.61], [-4.72, 7.39, 37.75], [0.67, 3.05, 37.83], [-2.92, 5.49, 37.04], [0.67, 12.91, 36.82], [0.67, 3.78, 36.13], [2.47, 4.13, 35.91], [-4.72, 6.57, 35.12], [0.67, 2.23, 35.2], [-2.93, 4.67, 34.33], [0.67, 0.94, 33.97], [0.67, 11.85, 33.7], [-2.92, 8.06, 33.41], [2.48, 3.48, 32.46], [0.6, 13.24, 32.49], [0.71, 1.57, 31.86], [-2.93, 8.97, 31.5], [-4.75, 7.0, 30.86], [-2.95, 7.26, 30.71], [-2.91, 9.75, 29.83], [0.49, 13.0, 29.32], [2.43, 4.18, 28.85], [0.8, 4.56, 27.96]], "relaxed_positions_A": [[1.51, 6.77, 7.25], [2.26, 4.75, 7.53], [1.37, 2.82, 7.49], [-3.19, 8.33, 7.98], [-1.4, 8.45, 8.31], [-0.22, 13.74, 8.91], [-1.47, 11.81, 8.79], [1.18, 4.93, 9.35], [-0.04, 3.0, 9.44], [-4.13, 8.16, 9.67], [3.99, 6.8, 10.8], [2.69, 4.8, 10.97], [-1.48, 10.0, 11.18], [1.21, 3.19, 11.48], [-2.96, 8.41, 11.58], [1.4, 6.39, 12.19], [4.98, 6.58, 12.35], [-1.39, 12.17, 12.96], [-0.25, 10.22, 13.08], [-1.2, 7.91, 13.42], [-3.89, 8.59, 13.96], [2.45, 6.28, 14.29], [1.31, 4.33, 14.42], [-3.12, 9.92, 15.02], [-1.3, 10.11, 15.17], [-0.25, 8.1, 15.74], [3.92, 6.24, 15.91], [1.22, 6.53, 16.14], [0.0, 4.61, 16.43], [1.31, 2.59, 16.6], [-1.39, 8.41, 17.67], [2.7, 6.38, 17.84], [-1.48, 11.54, 18.12], [1.22, 4.76, 18.36], [-2.95, 9.97, 18.52], [-3.99, 7.96, 19.09], [-0.42, 8.15, 19.25], [4.01, 6.67, 19.85], [-0.25, 11.79, 19.98], [-1.2, 9.49, 20.31], [1.5, 3.09, 20.85], [-2.95, 7.85, 21.19], [1.31, 5.9, 21.31], [2.28, 4.43, 21.89], [-1.3, 11.67, 22.08], [-0.23, 9.67, 22.72], [-1.5, 7.85, 22.87], [-4.17, 8.09, 23.08], [-0.04, 6.19, 23.33], [1.28, 4.19, 23.44], [-1.38, 10.04, 24.68], [-2.74, 8.0, 24.85], [3.91, 5.96, 24.99], [1.19, 6.3, 25.37], [2.39, 4.39, 25.35], [1.32, 2.5, 25.93], [-0.28, 9.71, 26.16], [-1.19, 8.3, 26.8], [-0.41, 13.35, 26.87], [0.7, 11.18, 27.13], [-3.88, 6.77, 7.25], [-3.14, 4.75, 7.53], [1.37, 9.89, 7.49], [2.21, 8.33, 7.98], [3.99, 8.45, 8.31], [-0.22, 6.66, 8.91], [-1.47, 4.74, 8.79], [1.18, 12.0, 9.35], [-0.04, 10.07, 9.44], [1.27, 8.16, 9.67], [-1.4, 6.8, 10.8], [-2.71, 4.8, 10.97], [-1.48, 2.92, 11.18], [1.21, 10.26, 11.48], [2.44, 8.41, 11.58], [-4.0, 6.39, 12.19], [-0.42, 6.58, 12.35], [-1.39, 5.1, 12.96], [-0.25, 3.15, 13.08], [4.2, 7.91, 13.42], [1.5, 8.59, 13.96], [-2.95, 6.28, 14.29], [1.31, 11.4, 14.42], [2.28, 9.92, 15.02], [-1.3, 3.04, 15.17], [-0.25, 1.02, 15.74], [-1.48, 6.24, 15.91], [-4.18, 6.53, 16.14], [0.0, 11.69, 16.43], [1.31, 9.66, 16.6], [4.01, 8.41, 17.67], [-2.7, 6.38, 17.84], [-1.48, 4.47, 18.12], [1.22, 11.84, 18.36], [2.45, 9.97, 18.52], [1.4, 7.96, 19.09], [-0.42, 1.08, 19.25], [-1.39, 6.67, 19.85], [-0.25, 4.72, 19.98], [-1.2, 2.41, 20.31], [1.5, 10.16, 20.85], [2.45, 7.85, 21.19], [-4.09, 5.9, 21.31], [-3.11, 4.43, 21.87], [-1.31, 4.63, 22.06], [-0.24, 2.59, 22.63], [3.94, 7.79, 22.78], [1.21, 8.03, 23.0], [0.01, 13.27, 23.34], [1.29, 11.31, 23.43], [-1.4, 2.9, 24.52], [2.71, 7.92, 24.73], [-1.53, 6.05, 25.05], [-4.21, 6.35, 25.42], [-3.04, 4.35, 25.35], [1.38, 9.38, 25.53], [-0.47, 2.59, 26.09], [4.08, 8.18, 26.7], [-0.36, 6.36, 26.83], [-1.43, 4.02, 27.03], [-1.13, 9.4, 50.35], [0.67, 9.34, 49.54], [0.67, 7.86, 48.56], [0.67, 10.67, 48.38], [-1.13, 6.15, 47.56], [0.67, 6.52, 47.33], [-1.13, 4.49, 46.74], [0.67, 4.79, 46.51], [0.67, 7.27, 45.68], [0.67, 9.99, 45.78], [-1.13, 5.34, 44.88], [0.67, 8.73, 44.52], [0.67, 5.48, 44.26], [-1.13, 8.84, 43.89], [-1.13, 11.27, 43.03], [0.67, 6.93, 43.1], [0.67, 9.37, 42.32], [-1.13, 9.71, 42.1], [0.67, 7.66, 41.41], [-1.13, 8.0, 41.19], [-1.13, 10.44, 40.4], [0.67, 6.11, 40.48], [0.67, 8.53, 39.62], [0.67, 4.82, 39.24], [-1.13, 8.68, 38.99], [-1.13, 4.97, 38.62], [-1.13, 7.39, 37.75], [-1.13, 10.13, 37.83], [0.67, 5.5, 37.05], [-1.13, 5.84, 36.83], [-1.13, 10.86, 36.13], [0.67, 11.2, 35.91], [-1.13, 6.57, 35.13], [-1.13, 9.3, 35.2], [0.67, 4.66, 34.35], [-1.12, 8.02, 33.97], [-1.13, 4.79, 33.72], [0.68, 8.14, 33.32], [0.66, 10.55, 32.49], [-1.07, 6.17, 32.48], [-1.16, 8.64, 31.82], [0.61, 9.02, 31.51], [-1.13, 7.0, 30.85], [0.69, 7.41, 30.62], [-0.02, 9.98, 29.96], [-1.08, 5.94, 29.34], [0.86, 11.2, 29.01], [-1.79, 11.49, 27.4], [2.47, 9.4, 50.35], [-1.13, 2.27, 49.54], [4.27, 7.86, 48.56], [-1.13, 3.6, 48.38], [2.47, 6.15, 47.56], [4.27, 6.52, 47.33], [2.47, 4.49, 46.74], [-1.13, 11.87, 46.51], [4.27, 7.27, 45.68], [-1.13, 2.92, 45.78], [2.47, 5.34, 44.88], [-1.13, 1.66, 44.52], [-1.13, 12.56, 44.26], [2.47, 8.84, 43.89], [-2.93, 4.19, 43.03], [4.27, 6.93, 43.1], [-1.13, 2.3, 42.32], [2.47, 9.71, 42.1], [4.27, 7.66, 41.41], [2.47, 8.0, 41.19], [2.47, 10.44, 40.4], [4.27, 6.11, 40.48], [4.27, 8.53, 39.62], [-1.13, 11.89, 39.24], [2.47, 8.68, 38.99], [2.47, 4.97, 38.62], [2.47, 7.39, 37.75], [2.47, 10.13, 37.83], [-1.13, 12.57, 37.05], [2.47, 5.84, 36.83], [2.47, 10.86, 36.13], [-1.13, 4.13, 35.91], [2.47, 6.57, 35.13], [2.47, 9.3, 35.2], [-1.14, 11.73, 34.35], [2.47, 8.01, 33.98], [2.47, 4.78, 33.71], [4.25, 8.14, 33.34], [-1.14, 3.48, 32.53], [2.47, 6.25, 32.56], [2.46, 8.79, 31.66], [-1.07, 1.97, 31.53], [2.49, 7.06, 30.92], [4.27, 7.46, 30.64], [-0.38, 2.91, 30.04], [2.62, 5.61, 29.88], [-1.03, 4.14, 28.94], [-2.82, 3.74, 29.51], [0.67, 2.33, 50.35], [-2.93, 9.34, 49.54], [-2.93, 7.86, 48.56], [2.47, 3.6, 48.38], [0.67, 13.23, 47.56], [-2.93, 6.52, 47.33], [0.67, 11.56, 46.74], [-2.93, 4.79, 46.51], [-2.93, 7.27, 45.68], [-2.93, 9.99, 45.78], [0.67, 12.42, 44.88], [-2.93, 8.73, 44.52], [-2.93, 5.48, 44.26], [0.67, 1.77, 43.89], [0.67, 4.19, 43.03], [-2.93, 6.93, 43.1], [-2.93, 9.37, 42.32], [0.67, 2.64, 42.1], [-2.93, 7.66, 41.41], [0.67, 0.93, 41.19], [0.67, 3.37, 40.4], [-2.93, 6.11, 40.48], [-2.93, 8.53, 39.62], [-2.93, 4.82, 39.24], [0.67, 1.6, 38.99], [0.67, 12.04, 38.62], [-4.73, 7.39, 37.75], [0.67, 3.06, 37.83], [-2.93, 5.5, 37.05], [0.67, 12.91, 36.83], [0.67, 3.78, 36.13], [2.47, 4.13, 35.91], [-4.73, 6.57, 35.13], [0.67, 2.23, 35.2], [-2.93, 4.67, 34.34], [0.66, 0.95, 33.97], [0.66, 11.85, 33.71], [-2.92, 8.06, 33.4], [2.47, 3.47, 32.5], [0.6, 13.24, 32.48], [0.7, 1.58, 31.87], [-2.93, 8.97, 31.51], [-4.76, 7.01, 30.86], [-2.95, 7.27, 30.71], [-2.91, 9.75, 29.86], [0.49, 12.98, 29.33], [2.43, 4.17, 28.86], [0.8, 4.55, 27.97]], "largest_force_eV_per_A": 0.071}, "notes_on_the_results": {"warnings": ["In the slab of AlNbO₄, the elements' potentials have shifted from the bulk's by amounts that differ by 0.33 eV, and their mean places its edges.", "AlNbO₄'s bare levels, and so the dipole, are those of its partly filled plane, and may be far from a real surface's. So may the line-up, where the crystals hardly bond.", "The joined cell has rearranged, moving an atom of O in Y₃GaO₆ by 1.9 Å and an atom of O in AlNbO₄ by 1.5 Å, and another search could end elsewhere.", "The crystals have begun to react or mix, and the values include that. These atoms have lost at least half of their shortest bonds to their own crystal, and are bonded to the other: 1 O of AlNbO₄ (from Nb to Y)."]}, "run_times": ["structure search with the learned potential PET-MAD and D3 (264 atoms): 974 s on 16 vCPUs (AMD EPYC).", "r²SCAN+rVV10 potentials and edges of a bulk crystal in our DFT code, 2 runs (12 to 20 atoms): 6 to 9 s each on 16 vCPUs (AMD EPYC).", "HSE06 band edges of a bulk crystal in our DFT code (20 atoms): 7 s on 60 vCPUs (AMD EPYC).", "HSE06 band edges of a bulk crystal in our DFT code (12 atoms): 10 s on 16 vCPUs (AMD EPYC).", "r²SCAN+rVV10 relaxation of a slab in our DFT code, 3 runs (120 to 264 atoms): 129 to 605 s each on 16 vCPUs (Intel Xeon).", "r²SCAN+rVV10 single point of a slab in our DFT code (264 atoms): 588 s on 60 vCPUs (Intel Xeon).", "r²SCAN+rVV10 single point of a slab in our DFT code, 2 runs (120 to 144 atoms): 104 to 247 s each on 16 vCPUs (AMD EPYC, Intel Xeon)."]}